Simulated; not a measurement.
{"formula": "Ag2CdO4", "space_group": "I4_1/a", "property": "quasiparticle band gap", "method": {"name": "G₀W₀ from r²SCAN with the DFT code's correction for the incomplete basis, without phonons or spin–orbit coupling, but for the values that name the coupling", "program": "The DFT code, with the basis correction from", "known_error": "In our tests on 29 compounds of Ag, G₀W₀ from r²SCAN with the basis correction and the self-energy's diagonal alone missed 16 measured band gaps by 0.2 eV on average (by 7% in the median) and by 0.4 at worst, and was too wide in 4 and too narrow in 12. It lay from 0.27 eV below to 0.70 eV above the 13 measured optical gaps, which excitons can lower, and differed from them by 9% in the median. Spin–orbit coupling was included in those tests."}, "notes": ["For the gap with spin–orbit coupling, each band edge is moved as the coupling moves it in r²SCAN.", "Coordinates of k are in the reciprocal axes of the conventional cell."], "values": {"band_gap_eV": 1.72, "gap_type": "indirect, but nearly direct", "valence_top_at": "near k = (0.17, 0.1, 0.06)", "conduction_bottom_at": "Γ", "least_direct_gap_eV": 1.74, "least_direct_gap_at": "Γ", "numerical_error_eV": 0.25, "quasiparticle_weight_at_valence_top": 0.68, "quasiparticle_weight_at_conduction_bottom": 0.72, "gap_between_the_same_states_in_r²SCAN_eV": 1.11, "gap_between_the_same_states_with_bare_exchange_eV": 8.8, "band_gap_with_spin_orbit_eV": 1.72, "valence_top_with_spin_orbit_at": "near k = (0.17, 0.08, 0)", "least_direct_gap_with_spin_orbit_eV": 1.74}, "structure": {"origin_choice": 2, "cell": {"a": 5.874, "c": 10.033}, "sites": [["Ag", "8c", 0, 0, 0], ["Cd", "4b", 0, 0.25, 0.625], ["O", "16f", 0.1541, 0.0503, 0.8245]], "relaxed_in": "r²SCAN", "starting_structure": "a guess, made by putting other elements into another crystal's structure, and relaxing or resizing it with learned potentials"}, "ground_state": {"method": "r²SCAN", "program": "dft", "energy_above_hull_meV_per_atom": 0, "band_gap_eV": 1.11, "magnetic_order": "none"}, "notes_on_the_results": {"notes": ["At their nearest, the two edges' k-points lie 0.21 Å⁻¹ apart.", "On 64 k-points, with the screening and the empty bands cut off at 100 eV, G₀W₀'s gap is an unconverged 1.79 eV between the final edge states. Extrapolating the mesh, from 32 and 64 points, changes that by −0.01 eV. The DFT code's own correction for the incomplete basis, taken from two further runs on that finer mesh, one without it and one with it and with the program's own choice of bands and screening cutoff, changes it by −0.06 eV. An edge lies between the mesh's points, where the correction is interpolated. The numerical error is about ±0.25 eV, mostly from the basis. The basis's share of that error isn't measured for this crystal, but is taken as 40% of the correction, and at least 0.25 eV.", "The compact d levels of Ag and Cd converge very slowly with the basis in GW, so where they form a band edge, the gap rests on the DFT code's correction for that basis, and may be off by a few tenths of an eV. Its accuracy isn't established for Cd, where the error may be larger.", "Spin–orbit coupling changes r²SCAN's gap by under 0.02 eV.", "As is usual, this G₀W₀ takes only the self-energy's diagonal, and linearises the quasiparticle equation. The weights Z are from the runs without the basis correction.", "The DFT code gives the quasiparticle levels and their correction for the basis, and our own scripts extrapolate them in k-points and interpolate them onto a denser mesh of k-points."]}, "run_times": {"this_property": ["G₀W₀@r²SCAN quasiparticle energies with their ground state (14 atoms, 32 k-points, 475 bands, 100 eV screening cutoff): 22 s on 4 vCPUs (AMD EPYC).", "G₀W₀@r²SCAN quasiparticle energies with their ground state (14 atoms, 4×4×4 k-mesh, 475 bands, 100 eV screening cutoff): 22 s on 16 vCPUs (AMD EPYC).", "r²SCAN single point with band energies, 2 runs (14 atoms, 4×4×4 k-mesh): 7 s (bands at 2 k-points) and 12 s (bands at 11 k-points) on 4 vCPUs (AMD EPYC).", "G₀W₀@r²SCAN quasiparticle energies without the basis correction, with their ground state (14 atoms, 4×4×4 k-mesh, 475 bands, 100 eV screening cutoff): 6.3 min on 4 vCPUs (Intel Xeon).", "G₀W₀@r²SCAN quasiparticle energies with the basis correction, with their ground state (14 atoms, 4×4×4 k-mesh, 339 bands, 100 eV screening cutoff): 7.3 min on 4 vCPUs (Intel Xeon).", "r²SCAN+SOC single point with band energies (14 atoms, 4×4×4 k-mesh, with a search for the band edges over many further k-points): 10 s on 16 vCPUs (AMD EPYC).", "Together these used 66 vCPU-minutes."]}}